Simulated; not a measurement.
{"series": "Competing phases: Ruddlesden–Popper A₂ZrO₄, stress-free", "what_changes": "A", "about": "These values are gathered from the members' own records, and the series may have further members that aren't given here. A pair of members is compared in the methods that have both. The methods disagree on it if two put it in opposite orders, each by more than any stated margin, and it's otherwise too close to tell if one is within that margin. Signs are counted likewise. A percentage is null where the mean size is within the margin. Agreement between methods doesn't show that they're right.", "quantities": [{"quantity": "its energy over the compounds into which it could split, in meV per formula unit", "methods_and_checks": ["DFT in VASP at 0 K, in small ordered cells, from structures that the learned potential PET-MAD proposed. Each functional has its own relaxations, but for HSE06, which is on the r²SCAN+rVV10 structures. For such cells it has no check against measurements."], "members": [{"member": "Ba", "r²SCAN+rVV10": -142.9, "PBEsol": -171.5, "LDA": -160.7, "HSE06": -175.0}, {"member": "Ca", "r²SCAN+rVV10": 302.7, "PBEsol": 218.6, "LDA": 286.6, "HSE06": 193.5}, {"member": "Sr", "r²SCAN+rVV10": 139.7, "PBEsol": 83.4, "LDA": 133.6, "HSE06": 64.6}], "agreement": {"margin": 1.5, "all methods": {"on_each_member's_sign": {"agree": 3, "disagree": 0}, "on_each_pair's_order": {"agree": 3, "disagree": 0}}, "PBEsol against r²SCAN+rVV10": {"on_each_member's_sign": {"agree": 3, "disagree": 0}, "on_each_pair's_order": {"agree": 3, "disagree": 0}, "mean_difference": -56.3, "mean_absolute_difference_as_percent_of_the_mean_size": 28.9, "mean_absolute_difference_in_changes_between_members_as_percent_of_their_mean_size": 12.5}, "LDA against r²SCAN+rVV10": {"on_each_member's_sign": {"agree": 3, "disagree": 0}, "on_each_pair's_order": {"agree": 3, "disagree": 0}, "mean_difference": -13.3, "mean_absolute_difference_as_percent_of_the_mean_size": 6.8, "mean_absolute_difference_in_changes_between_members_as_percent_of_their_mean_size": 2.6}, "HSE06 against r²SCAN+rVV10": {"on_each_member's_sign": {"agree": 3, "disagree": 0}, "on_each_pair's_order": {"agree": 3, "disagree": 0}, "mean_difference": -72.1, "mean_absolute_difference_as_percent_of_the_mean_size": 37.0, "mean_absolute_difference_in_changes_between_members_as_percent_of_their_mean_size": 17.3}}}]}